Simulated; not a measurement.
{"formula": "CaMnSi", "space_group": "P4/nmm", "property": "Bader charges", "method": {"name": "r²SCAN+rVV10, with Bader's analysis of the density", "program": "our DFT code", "known_error": "In our tests on over 100 crystals, our DFT code's and VASP's mean charges of an element differed by 0.01 e in the median, and by about 0.3 e at most, in perchlorates, where our DFT code's match a calculation with all the electrons."}, "notes": ["A Bader charge is not an oxidation state: in a salt it's usually smaller, and in an alloy it also counts how the atoms share the space.", "Our own script averages the atoms' charges, and gives any maximum of the density on a bond between two like atoms of a non-metal or metalloid to those atoms.", "The remaining notes are on the crystal's structure and ground state.", "r²SCAN+rVV10 can choose the wrong magnetic order, or give one to a crystal that really has none."], "caution": "The crystal's structure or ground state is in some doubt; see the notes after the results.", "structure": {"origin_choice": 2, "cell": {"a": 4.182, "c": 7.035}, "sites": [["Ca", "2c", 0.25, 0.25, 0.3331], ["Mn", "2a", 0.75, 0.25, 0], ["Si", "2c", 0.25, 0.25, 0.7903]], "relaxed_in": "r²SCAN+rVV10", "starting_structure": "a guess, made by putting other elements into a known structure and scaling its cell"}, "values": {"mean_charges_e": {"Ca": 1.35, "Mn": 0.38, "Si": -1.72}, "mean_basin_volumes_Å3": {"Ca": 14.8, "Mn": 14.7, "Si": 32.0}}, "ground_state": {"method": "r²SCAN+rVV10", "program": "our DFT code", "energy_above_hull_meV_per_atom": 0, "magnetic_order": "antiferromagnetic"}, "notes_on_the_results": {"notes": ["The remaining notes are on the crystal's structure and ground state.", "The crystal's strongest bonds, judged by their lengths, formed layers before its relaxation, and now form a three-dimensional network.", "Calculated moments can open a gap as narrow as this crystal's in one that is really a metal, as r²SCAN's do in TaSe₂, though a real gap may also be wider."]}, "run_times": {"this_property": ["Our DFT code, r²SCAN+rVV10 single point with Bader charges (12 atoms, 392 k-points, spin-polarised): 21 s on 16 vCPUs (AMD EPYC)."]}}